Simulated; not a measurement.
{"formula": "Nb2SiSe4", "space_group": "P2_1/c", "property": "orbital make-up of the electronic states", "method": {"name": "r²SCAN+rVV10, with Löwdin's projections of the states", "program": "our DFT code", "known_error": "In our tests on 61 crystals, our DFT code and VASP agreed within 0.05 eV on a centre and 1 point on a share nine times in ten, but another choice of orbitals often changes a share by 10 to 60% of itself, and typically moves a centre by 0.1 eV, or by 0.3 for an early metal's d and 0.7 for a metal's p."}, "notes": ["Our DFT code projects the states on free atoms' orbitals, made orthogonal by Löwdin's method, and our own script averages over energy, so counts and shares are approximate.", "A shell's centre is the mean energy of the middle 80% of its filled states, over all its element's atoms, and its marks are the means around their 10% and 90% points. Its count includes its share of the bonds, so a formally empty shell has one too.", "Energies are from the valence-band top, and states are counted down to −17 eV. A shell may have gaps between its marks, so its centre is a mean and needn't be a level. Weight in a distant band can pull a mark far out, and the centre too.", "The shares of the highest filled and the lowest empty state are means over any states that are degenerate with them. Those within 0.3 eV can differ, since a flatter band nearby can outweigh that state.", "The rest of the states lies in shells that aren't named, such as most elements' outer s, or in no orbital, as between the atoms. Most metals' empty p shells aren't projected on, so their neighbours' counts and shares take in part of that weight.", "These states are calculated without spin–orbit coupling, which would split Se 4p."], "caution": "The crystal's structure or ground state is in some doubt; see the notes after the results.", "values": {"filled_shells": {"Nb 4d": {"electrons_per_atom": 4.2, "centre_eV": -3.18, "lower_mark_eV": null, "upper_mark_eV": -0.8}, "Si 3p": {"electrons_per_atom": 2.5, "centre_eV": null, "lower_mark_eV": null, "upper_mark_eV": -2.4}, "Se 4p": {"electrons_per_atom": 4.3, "centre_eV": -3.81, "lower_mark_eV": -6.3, "upper_mark_eV": -2.0}}, "shares_within_0.3_eV_of_the_valence_band_top_percent": {"Nb 4d": 74, "Se 4p": 18, "Si 3p": 2, "the rest": 6}, "shares_within_0.3_eV_of_the_conduction_band_bottom_percent": {"Nb 4d": 62, "Se 4p": 25, "Si 3p": 6, "the rest": 7}, "shares_of_the_highest_filled_state_percent": {"Nb 4d": 76, "Se 4p": 14, "Si 3p": 1, "the rest": 9}, "shares_of_the_lowest_empty_state_percent": {"Nb 4d": 61, "Se 4p": 24, "Si 3p": 6, "the rest": 9}}, "structure": {"cell": {"a": 5.992, "b": 7.701, "c": 13.725, "beta": 107.92}, "sites": [["Nb", "4e", 0.1473, 0.0366, 0.2497], ["Nb", "4e", 0.3527, 0.7115, 0.2501], ["Si", "4e", 0.2501, 0.126, 0.7504], ["Se", "4e", 0.0674, 0.2304, 0.8805], ["Se", "4e", 0.116, 0.7289, 0.8803], ["Se", "4e", 0.3839, 0.5225, 0.6193], ["Se", "4e", 0.4325, 0.0222, 0.6199]], "relaxed_in": "r²SCAN+rVV10", "starting_structure": "a guess, made by putting other elements into another crystal's structure, and relaxing or resizing it with learned potentials"}, "ground_state": {"method": "r²SCAN+rVV10", "program": "our DFT code", "energy_above_hull_meV_per_atom": 0, "magnetic_order": "none"}, "notes_on_the_results": {"notes": ["Part of Si 3p lies far down, among the s bands, which pull its lower mark down to −13.8 eV, and can pull its centre too, which comes out at −5.41 eV, so neither is given as a value.", "Part of Nb 4d lies far down, among the s bands, which pull its lower mark down to −8.6 eV, so that isn't given as a value.", "The remaining notes are on the crystal's structure and ground state.", "In r²SCAN+rVV10, a gap as narrow as this crystal's is often half the real one, or less."]}, "run_times": {"this_property": ["Our DFT code, r²SCAN+rVV10 single point with density of states (28 atoms, 60 k-points, 400-point k-mesh for the density of states): 4.6 min on 16 vCPUs (Intel Xeon)."]}}